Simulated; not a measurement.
{"series": "The ideal strength of bcc W in tension along [1 1 1], by pressure", "what_changes": "the hydrostatic pressure", "about": "These values are gathered from the members' own records, and the series may have further members that aren't given here. A pair of members is compared in the methods that have both. The methods disagree on it if two put it in opposite orders, each by more than any stated margin, and it's otherwise too close to tell if one is within that margin. Signs are counted likewise. A percentage is null where the mean size is within the margin. Agreement between methods doesn't show that they're right.", "quantities": [{"quantity": "the peak stress, in GPa", "methods_and_checks": [{"for": ["-2 GPa", "4 GPa", "8 GPa"], "about": "The ideal strength is the first peak of the true stress against the engineering strain, along a path that keeps the cell's periodicity and the symmetry that the load leaves. It is an upper bound for a crystal with no defects, and real ones usually fail far below it. Each functional followed its own path in VASP 6.6.1 (a patched build). Values of this sort haven't been checked against measurements."}, {"for": ["0 GPa"], "about": "The ideal strength is the first peak of the true stress against the engineering strain, along a path that keeps the cell's periodicity and the symmetry that the load leaves. It is an upper bound for a crystal with no defects, and real ones usually fail far below it. Each functional followed its own path in VASP 6.6.1 (a patched build). On the cases calculated so far, the main method missed its check against published measurements, most of them taken from abstracts or at second hand: the limit in tension should be at least the strength of the best whiskers, nanowires and sheets, and was 2.4 times that at the median of 31 axes. But it was over 10% below in 5, mostly fcc metals along [1 1 0], whose measurements are themselves doubtful. Over all, the order was right in 84% of the pairs whose measurements differ by over 30%."}], "members": [{"member": "-2 GPa", "r2SCAN": 41.7, "PBEsol": 40.4, "RPBE": 37.0}, {"member": "0 GPa", "r2SCAN": 42.9, "PBEsol": 41.4, "RPBE": 38.2}, {"member": "4 GPa", "r2SCAN": 45.1, "PBEsol": 43.5, "RPBE": 40.4}, {"member": "8 GPa", "r2SCAN": 47.3, "PBEsol": 45.5, "RPBE": 42.5}], "agreement": {"margin": 0.2, "all methods": {"on_each_member's_sign": {"agree": 4, "disagree": 0}, "on_each_pair's_order": {"agree": 6, "disagree": 0}}, "PBEsol against r2SCAN": {"on_each_member's_sign": {"agree": 4, "disagree": 0}, "on_each_pair's_order": {"agree": 6, "disagree": 0}, "mean_difference": -1.55, "mean_absolute_difference_as_percent_of_the_mean_size": 3.5, "mean_absolute_difference_in_changes_between_members_as_percent_of_their_mean_size": 8.4}, "RPBE against r2SCAN": {"on_each_member's_sign": {"agree": 4, "disagree": 0}, "on_each_pair's_order": {"agree": 6, "disagree": 0}, "mean_difference": -4.72, "mean_absolute_difference_as_percent_of_the_mean_size": 10.7, "mean_absolute_difference_in_changes_between_members_as_percent_of_their_mean_size": 1.6}}}, {"quantity": "the strain at the peak, in per cent", "methods_and_checks": [{"for": ["-2 GPa", "4 GPa", "8 GPa"], "about": "The ideal strength is the first peak of the true stress against the engineering strain, along a path that keeps the cell's periodicity and the symmetry that the load leaves. It is an upper bound for a crystal with no defects, and real ones usually fail far below it. Each functional followed its own path in VASP 6.6.1 (a patched build). Values of this sort haven't been checked against measurements."}, {"for": ["0 GPa"], "about": "The ideal strength is the first peak of the true stress against the engineering strain, along a path that keeps the cell's periodicity and the symmetry that the load leaves. It is an upper bound for a crystal with no defects, and real ones usually fail far below it. Each functional followed its own path in VASP 6.6.1 (a patched build). On the cases calculated so far, the main method missed its check against published measurements, most of them taken from abstracts or at second hand: the limit in tension should be at least the strength of the best whiskers, nanowires and sheets, and was 2.4 times that at the median of 31 axes. But it was over 10% below in 5, mostly fcc metals along [1 1 0], whose measurements are themselves doubtful. Over all, the order was right in 84% of the pairs whose measurements differ by over 30%."}], "members": [{"member": "-2 GPa", "r2SCAN": 25.0, "PBEsol": 25.0, "RPBE": 25.0}, {"member": "0 GPa", "r2SCAN": 25.0, "PBEsol": 25.0, "RPBE": 25.0}, {"member": "4 GPa", "r2SCAN": 25.0, "PBEsol": 25.0, "RPBE": 25.0}, {"member": "8 GPa", "r2SCAN": 25.0, "PBEsol": 25.0, "RPBE": 25.0}], "agreement": {"margin": 2.0, "all methods": {"on_each_member's_sign": {"agree": 4, "disagree": 0}, "on_each_pair's_order": {"agree": 0, "disagree": 0, "too_close_to_tell": 6}}, "PBEsol against r2SCAN": {"on_each_member's_sign": {"agree": 4, "disagree": 0}, "on_each_pair's_order": {"agree": 0, "disagree": 0, "too_close_to_tell": 6}, "mean_difference": 0.0, "mean_absolute_difference_as_percent_of_the_mean_size": 0.0, "mean_absolute_difference_in_changes_between_members_as_percent_of_their_mean_size": null}, "RPBE against r2SCAN": {"on_each_member's_sign": {"agree": 4, "disagree": 0}, "on_each_pair's_order": {"agree": 0, "disagree": 0, "too_close_to_tell": 6}, "mean_difference": 0.0, "mean_absolute_difference_as_percent_of_the_mean_size": 0.0, "mean_absolute_difference_in_changes_between_members_as_percent_of_their_mean_size": null}}}]}